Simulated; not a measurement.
{"material": "Pnma YScO₃(100) on F-43m SiC(110)", "family": "junctions of semiconductors and insulators", "design": {"substrate": "SiC", "film": "YScO3", "fit": 1}, "method": "One abrupt interface between two stoichiometric slabs in vacuum, at 0 K, with the film strained to the substrate. Indices are on the axes of each space group's standard setting. Each crystal was relaxed beforehand in r²SCAN+rVV10 in VASP. The learned potential PET-MAD ranked its faces and endings, and with D3 chose the arrangement, and but for magnetic metals and some other magnets set the film's thinning and inner displacements and each slab's far face, which DFT holds as they are. r²SCAN+rVV10 in our DFT code (PAW, 480 eV, dipole correction) relaxed up to 6 Å on each side of the interface, and the same atoms of each slab alone, for up to three pairs of endings. The values are those of the pair with the highest work of separation less the cost of its two cuts, which is the potential's less what the bare slabs gain in DFT. Band edges are those of the unstrained bulk crystals in HSE06, plus any spin–orbit shift from r²SCAN in VASP, lined up by the atoms' potentials in each slab's middle, and followed to the interface along any field there.", "check_against_measurements": {"summary": "The valence offsets were compared with published measurements on 103 pairs, whatever face was measured, and the conduction offsets on 40, many of them derived from measured gaps. They were 0.91 and 0.93 eV off (root mean square). Half of the valence offsets were within 0.38 eV, but 19 missed by over 1 eV, and the worst by 3.9 eV. Sorted afterwards, those with a face that is said to be made neutral by a partly filled plane, or with a warning of a field, did no better than predicting no change, and those with a gap of over 6 eV were about 1.2 eV off. The work and the dipole are unchecked. About a fifth of the library was added after this comparison: most of its magnets, ordered alloys and semimetals, every crystal of over 24 atoms, and those with Pr, Nd or a noble gas.", "properties": {"valence offset": {"bar": "missed, with a mean error in a change of 0.92 eV, against a bar of 0.35 and 1.76 for predicting no change", "least_change_taken_as_resolved": "0.95 eV"}, "conduction offset": {"bar": "missed, with a mean error in a change of 0.70 eV, against a bar of 0.35 and 1.42 for predicting no change", "least_change_taken_as_resolved": "0.95 eV"}}}, "known_limit": "Our DFT code often warns that a k-mesh, which is shifted off Γ, lacks the crystal's symmetry. For 107 bulk crystals with that warning, the HSE06 gaps were within 0.1 eV of VASP's. Its effect on the slabs is untested.", "warnings": ["Nothing tests how far the two crystals would react in time, or whether this interface could be grown. Other faces, endings or oxygen contents can give very different values."], "caution": "Some of these results are doubtful; see the notes after them.", "substrate": {"formula": "SiC", "space_group": "F-43m", "lattice_lengths_A": [4.35, 4.35, 4.35], "face": "(110)", "cells_in_the_ending": 1, "outer_planes_before_relaxing": "SiC, SiC at 1.5 Å", "on_the_relaxed_bare_face": "each element's outermost atom lies at a depth of 0.0 Å for C and 0.2 Å for Si", "hse06_gap_eV": 2.22, "r2scan_rvv10_gap_without_spin_orbit_coupling_eV": 1.68, "spin_orbit_coupling_included": false, "bare_ionisation_energy_eV": 6.72, "bare_electron_affinity_eV": 4.49}, "film": {"formula": "YScO3", "space_group": "Pnma", "lattice_lengths_A": [5.715, 7.888, 5.417], "face": "(100)", "cells_in_the_ending": 1, "outer_planes_before_relaxing": "O₂, YO at 0.8 Å, Sc₂ at 1.1 Å, YO at 1.4 Å", "on_the_relaxed_bare_face": "each element's outermost atom lies at a depth of 0.0 Å for O, 0.6 Å for Y and 0.9 Å for Sc", "note": "The lattice lengths are the unstrained crystal's, and the bare levels the strained film's.", "hse06_gap_eV": 6.3, "r2scan_rvv10_gap_without_spin_orbit_coupling_eV": 5.03, "spin_orbit_coupling_included": true, "bare_ionisation_energy_eV": 7.23, "bare_electron_affinity_eV": 0.93}, "fit": "1 cell of YScO₃(100) on 3 of SiC(110), with [001] along [1-1-2], in 40.1 Å² and 142 atoms; the film is strained by −1.6% and −4.5% in the plane and +2.3% along its normal", "values": {"valence_offset_eV": -2.86, "conduction_offset_eV": 1.22, "work_of_separation_J_per_m2": 2.9, "shortest_distance_across_A": 1.69, "interface_dipole_eV": -2.35, "alignment": "straddling (type I), with the lower conduction edge in SiC and the higher valence edge in SiC"}, "standard_errors": {}, "definitions": {"valence_offset_eV": "The film's valence edge less the substrate's.", "conduction_offset_eV": "The film's conduction edge less the substrate's.", "work_of_separation_J_per_m2": "The energy to part the interface into two relaxed slabs, with the film still strained.", "shortest_distance_across_A": "The shortest distance between an atom of the substrate and one of the film.", "interface_dipole_eV": "How far joining raises the film's levels against the substrate's, from where a common vacuum level puts them."}, "search": ["the learned potential PET-MAD, with D3's dispersion, relaxed 32 placings, and has a work of separation of 3.00 J/m² for this one", "SiC ends, before relaxing and in one cell of its face, in SiC, SiC at 1.5 Å", "YScO₃ ends, before relaxing and in one cell of its face, in O₂, YO at 0.8 Å, Sc₂ at 1.1 Å, YO at 1.4 Å"], "other_endings": [], "bonding": "shortest distance across 1.69 Å (O–Si, the film's atom first); contacts within 1.17 times their covalent radii and 0.7 Å of both atoms' shortest: O–Si 7.5 per nm² at 1.69–1.79 Å, Sc–C 5.0 per nm² at 2.29–2.34 Å, Y–C 2.5 per nm² at 2.36 Å", "structure": {"cell_A": [[3.076, 4.35, 0.0], [-6.152, 4.35, 0.0], [0.0, 0.0, 51.2]], "symbols": "Si C Si C Si C Si C Si C Si C Si C Si C Si C Si C Si C Si C Si C Si C Si C Si C Si C Si C Si C Si C Si C Si C Si C Si C Si C Si C Si C Si C Si C Si C Si C Si C Si C Si C Si C Si C O O Y O Sc Sc O Y O O O O Y O Sc Sc O Y O O O O Y O Sc Sc O Y O O O O Y O Sc Sc O Y O O O O Y O Sc Sc O Y O O O O Y O Sc Sc O Y O O O O Y O Sc Sc O Y O O", "substrate_atoms": 72, "positions_from_the_learned_potential_A": [[-1.54, 6.3, 7.08], [-3.08, 5.48, 6.84], [-3.08, 4.35, 8.31], [-4.62, 3.29, 8.35], [-1.54, 6.52, 9.92], [-3.08, 5.43, 9.89], [-3.08, 4.35, 11.43], [-4.62, 3.27, 11.44], [-1.54, 6.53, 12.97], [-3.08, 5.44, 12.97], [-3.08, 4.35, 14.51], [-1.54, 7.61, 14.51], [-1.54, 6.53, 16.05], [-3.08, 5.44, 16.05], [-3.08, 4.35, 17.59], [-1.54, 7.61, 17.59], [-1.54, 6.53, 19.13], [-3.07, 5.44, 19.11], [-3.07, 4.35, 20.64], [-4.61, 3.27, 20.67], [-1.53, 6.54, 22.25], [-3.06, 5.45, 22.15], [-3.06, 4.33, 23.62], [-4.6, 3.3, 23.74], [-4.62, 6.3, 7.08], [-0.0, 1.13, 6.84], [-0.0, 0.0, 8.31], [1.54, 3.29, 8.35], [-4.62, 6.52, 9.92], [-0.0, 1.08, 9.89], [-0.0, 0.0, 11.43], [1.54, 3.27, 11.44], [-4.61, 6.53, 12.97], [0.0, 1.09, 12.97], [-6.15, 4.35, 14.51], [1.54, 3.26, 14.51], [1.54, 2.18, 16.05], [0.0, 1.09, 16.05], [-6.15, 4.35, 17.59], [1.54, 3.26, 17.59], [-4.61, 6.52, 19.12], [-0.0, 1.09, 19.12], [3.07, 4.34, 20.66], [1.53, 3.26, 20.64], [-4.61, 6.5, 22.18], [-0.01, 1.1, 22.2], [-3.1, 8.59, 23.62], [1.54, 3.23, 23.64], [-1.54, 1.95, 7.08], [-0.0, 5.48, 6.84], [-0.0, 4.35, 8.31], [-1.54, 3.29, 8.35], [-1.54, 2.17, 9.92], [-0.0, 5.43, 9.89], [-0.0, 4.35, 11.43], [-1.54, 3.27, 11.44], [-1.54, 2.18, 12.97], [0.0, 5.44, 12.97], [0.0, 4.35, 14.51], [-1.54, 3.26, 14.51], [-1.54, 2.18, 16.05], [0.0, 5.44, 16.05], [0.0, 4.35, 17.59], [-1.54, 3.26, 17.59], [-1.54, 2.17, 19.13], [-0.0, 5.44, 19.12], [0.0, 4.35, 20.66], [-1.54, 3.26, 20.67], [-1.55, 2.18, 22.25], [-0.0, 5.44, 22.2], [0.02, 4.23, 23.63], [-1.54, 3.27, 23.78], [-3.61, 5.61, 44.36], [-0.29, 3.26, 44.36], [-1.57, 4.97, 43.72], [2.72, 4.52, 43.99], [-1.34, 1.81, 43.47], [-4.62, 4.13, 43.47], [-2.8, 3.23, 43.34], [1.58, 2.9, 43.23], [-2.06, 6.71, 42.35], [0.23, 5.09, 42.35], [-4.42, 5.01, 41.68], [-0.58, 2.3, 41.68], [-3.14, 2.75, 41.04], [1.97, 3.45, 40.98], [0.04, 3.96, 40.61], [-3.06, 6.15, 40.61], [-1.93, 4.47, 40.33], [0.06, 0.76, 40.17], [-1.7, 7.21, 39.47], [0.58, 5.59, 39.47], [-4.03, 5.59, 38.8], [-0.17, 2.87, 38.8], [-1.48, 5.09, 38.11], [2.68, 4.45, 38.04], [-1.53, 1.76, 37.69], [-4.61, 3.94, 37.69], [-2.67, 3.42, 37.35], [1.49, 2.78, 37.27], [-2.11, 6.63, 36.58], [0.18, 5.01, 36.59], [-4.43, 5.01, 35.87], [-0.57, 2.28, 35.88], [-3.12, 2.78, 35.18], [1.95, 3.42, 35.11], [0.01, 3.94, 34.77], [-3.07, 6.11, 34.77], [-1.93, 4.45, 34.42], [0.06, 0.74, 34.35], [-1.71, 7.22, 33.66], [0.59, 5.6, 33.66], [-4.03, 5.59, 32.95], [-0.17, 2.87, 32.95], [-1.48, 5.09, 32.26], [2.68, 4.45, 32.19], [-1.53, 1.76, 31.84], [-4.61, 3.94, 31.84], [-2.67, 3.42, 31.5], [1.49, 2.78, 31.42], [-2.11, 6.63, 30.74], [0.18, 5.01, 30.74], [-4.51, 5.05, 30.08], [-0.69, 2.33, 29.97], [-2.92, 2.77, 29.23], [1.95, 3.4, 29.31], [0.06, 3.96, 28.95], [-3.14, 6.08, 29.0], [-1.81, 4.64, 28.68], [-0.03, 0.79, 28.55], [-2.43, 7.11, 27.25], [0.86, 5.41, 27.83], [-4.37, 5.38, 27.4], [-0.19, 2.9, 27.07], [-1.53, 5.01, 26.49], [-0.1, 0.57, 25.28], [-1.59, 1.99, 25.76], [-4.48, 3.93, 25.95], [-2.85, 3.2, 26.72], [1.72, 2.76, 25.97], [-3.18, 5.32, 25.01], [0.16, 5.01, 25.11]], "relaxed_positions_A": [[-1.54, 6.3, 7.08], [-3.08, 5.48, 6.84], [-3.08, 4.35, 8.31], [-4.62, 3.29, 8.35], [-1.54, 6.52, 9.92], [-3.08, 5.43, 9.89], [-3.08, 4.35, 11.43], [-4.62, 3.27, 11.44], [-1.54, 6.53, 12.97], [-3.08, 5.44, 12.97], [-3.08, 4.35, 14.51], [-1.54, 7.61, 14.51], [-1.54, 6.53, 16.05], [-3.08, 5.44, 16.05], [-3.08, 4.35, 17.59], [-1.54, 7.61, 17.59], [-1.54, 6.53, 19.13], [-3.07, 5.44, 19.12], [-3.07, 4.35, 20.65], [-4.61, 3.27, 20.68], [-1.53, 6.54, 22.25], [-3.06, 5.45, 22.17], [-3.07, 4.33, 23.63], [-4.6, 3.29, 23.77], [-4.62, 6.3, 7.08], [-0.0, 1.13, 6.84], [-0.0, 0.0, 8.31], [1.54, 3.29, 8.35], [-4.62, 6.52, 9.92], [-0.0, 1.08, 9.89], [-0.0, 0.0, 11.43], [1.54, 3.27, 11.44], [-4.61, 6.53, 12.97], [0.0, 1.09, 12.97], [-6.15, 4.35, 14.51], [1.54, 3.26, 14.51], [1.54, 2.18, 16.05], [0.0, 1.09, 16.05], [-6.15, 4.35, 17.59], [1.54, 3.26, 17.59], [-4.61, 6.52, 19.12], [-0.0, 1.09, 19.13], [3.07, 4.34, 20.66], [1.54, 3.25, 20.65], [-4.61, 6.51, 22.19], [-0.01, 1.1, 22.22], [-3.1, 8.6, 23.64], [1.54, 3.23, 23.65], [-1.54, 1.95, 7.08], [-0.0, 5.48, 6.84], [-0.0, 4.35, 8.31], [-1.54, 3.29, 8.35], [-1.54, 2.17, 9.92], [-0.0, 5.43, 9.89], [-0.0, 4.35, 11.43], [-1.54, 3.27, 11.44], [-1.54, 2.18, 12.97], [0.0, 5.44, 12.97], [0.0, 4.35, 14.51], [-1.54, 3.26, 14.51], [-1.54, 2.18, 16.05], [0.0, 5.44, 16.05], [0.0, 4.35, 17.59], [-1.54, 3.26, 17.59], [-1.54, 2.18, 19.13], [-0.0, 5.44, 19.13], [0.0, 4.35, 20.66], [-1.54, 3.26, 20.68], [-1.55, 2.18, 22.25], [-0.0, 5.45, 22.22], [0.02, 4.24, 23.64], [-1.54, 3.28, 23.81], [-3.64, 5.6, 44.38], [-0.31, 3.25, 44.38], [-1.59, 4.96, 43.74], [2.7, 4.51, 44.01], [-1.36, 1.8, 43.48], [-4.65, 4.12, 43.48], [-2.82, 3.22, 43.36], [1.56, 2.88, 43.25], [-2.08, 6.7, 42.37], [0.21, 5.08, 42.36], [-4.44, 5.0, 41.7], [-0.61, 2.28, 41.7], [-3.16, 2.74, 41.06], [1.95, 3.44, 41.0], [0.02, 3.94, 40.63], [-3.09, 6.14, 40.62], [-1.95, 4.46, 40.34], [0.04, 0.75, 40.19], [-1.72, 7.19, 39.49], [0.56, 5.58, 39.49], [-4.05, 5.58, 38.82], [-0.19, 2.85, 38.81], [-1.5, 5.08, 38.13], [2.66, 4.44, 38.05], [-1.55, 1.75, 37.71], [-4.63, 3.92, 37.71], [-2.69, 3.41, 37.36], [1.47, 2.77, 37.29], [-2.13, 6.62, 36.6], [0.16, 4.99, 36.6], [-4.45, 4.99, 35.89], [-0.59, 2.27, 35.89], [-3.15, 2.77, 35.2], [1.93, 3.41, 35.13], [-0.01, 3.92, 34.78], [-3.09, 6.1, 34.78], [-1.96, 4.44, 34.44], [0.04, 0.73, 34.37], [-1.73, 7.21, 33.68], [0.56, 5.58, 33.68], [-4.05, 5.58, 32.97], [-0.19, 2.85, 32.97], [-1.5, 5.08, 32.28], [2.66, 4.44, 32.2], [-1.55, 1.75, 31.86], [-4.63, 3.92, 31.86], [-2.69, 3.41, 31.51], [1.47, 2.77, 31.44], [-2.13, 6.62, 30.75], [0.16, 4.99, 30.75], [-4.53, 5.05, 30.1], [-0.71, 2.31, 30.0], [-2.94, 2.76, 29.2], [1.94, 3.4, 29.35], [0.05, 3.94, 28.96], [-3.17, 6.08, 29.0], [-1.82, 4.63, 28.7], [-0.05, 0.77, 28.55], [-2.43, 7.13, 27.3], [0.86, 5.39, 27.85], [-4.37, 5.39, 27.42], [-0.2, 2.88, 27.11], [-1.54, 5.01, 26.49], [-0.1, 0.59, 25.29], [-1.59, 1.99, 25.76], [-4.48, 3.93, 25.96], [-2.85, 3.19, 26.75], [1.71, 2.77, 25.96], [-3.19, 5.31, 25.04], [0.17, 4.99, 25.15]], "largest_force_eV_per_A": 0.029}, "notes_on_the_results": {"warnings": ["Alone, the slab of SiC has states deep in its gap, as a face that isn't fully reconstructed does. Its bare levels, the dipole and the work may therefore be far from a real surface's, and so may the line-up where the crystals hardly bond.", "In the slab of YScO₃, the elements' potentials have shifted from the bulk's by amounts that differ by 0.35 eV, and their mean places its edges.", "The joined cell has rearranged, moving an atom of O in YScO₃ by 1.7 Å, and another search could end elsewhere."]}, "run_times": ["structure search with the learned potential PET-MAD and D3 (142 atoms): 312 s on 16 vCPUs (Intel Xeon).", "r²SCAN+rVV10 potentials and edges of a bulk crystal in our DFT code, 2 runs (2 to 20 atoms): 6 to 13 s each on 16 vCPUs (AMD EPYC, Intel Xeon).", "HSE06 band edges of a bulk crystal in our DFT code (2 atoms): 8 s on 16 vCPUs (Intel Xeon).", "HSE06 band edges of a bulk crystal in our DFT code (20 atoms): 14 s on 60 vCPUs (AMD EPYC).", "r²SCAN+rVV10 relaxation of a slab in our DFT code, 3 runs (70 to 142 atoms): 49 to 257 s each on 16 vCPUs (AMD EPYC).", "r²SCAN+rVV10 single point of a slab in our DFT code, 3 runs (70 to 142 atoms): 19 to 97 s each on 16 vCPUs (AMD EPYC)."]}